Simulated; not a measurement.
{"formula": "TaPd5Cu2", "space_group": "I4/mmm", "property": "orbital make-up of the electronic states", "method": {"name": "r²SCAN, with Löwdin's projections of the states", "program": "our DFT code", "known_error": "In our tests on 61 crystals, our DFT code and VASP agreed within 0.05 eV on a centre and 1 point on a share nine times in ten, but another choice of orbitals often changes a share by 10 to 60% of itself, and typically moves a centre by 0.1 eV, or by 0.3 for an early metal's d and 0.7 for a metal's p."}, "notes": ["Our DFT code projects the states on free atoms' orbitals, made orthogonal by Löwdin's method, and our own script averages over energy, so counts and shares are approximate.", "A shell's centre is the mean energy of the middle 80% of its filled states, over all its element's atoms, and its marks are the means around their 10% and 90% points. Its count includes its share of the bonds, so a formally empty shell has one too.", "Energies are from the Fermi level, and states are counted down to −12 eV, or −17 for Ta 5d. A shell may have gaps between its marks, so its centre is a mean and needn't be a level. Weight in a distant band can pull a mark far out, and the centre too.", "Densities of states are of both spins, and are converged to about 5%, except beside narrow peaks and in dips. Those at the Fermi level are averaged over about 0.1 eV, so beside a steep edge they take in its tail.", "The rest of the states lies in shells that aren't named, such as most elements' outer s, or in no orbital, as between the atoms. Most metals' empty p shells aren't projected on, so their neighbours' counts and shares take in part of that weight.", "These states are calculated without spin–orbit coupling, which would split Ta 5d."], "structure": {"cell": {"a": 3.961, "c": 14.518}, "sites": [["Ta", "2a", 0, 0, 0], ["Pd", "2b", 0, 0, 0.5], ["Pd", "8g", 0, 0.5, 0.1303], ["Cu", "4e", 0, 0, 0.2526]], "relaxed_in": "r²SCAN", "starting_structure": "a guess, made by putting other elements into another crystal's structure, and relaxing or resizing it with learned potentials"}, "values": {"filled_shells": {"Ta 5d": {"electrons_per_atom": 3.6, "centre_eV": -3.57, "lower_mark_eV": -5.7, "upper_mark_eV": -0.7}, "Pd 4d": {"electrons_per_atom": 9.3, "centre_eV": -3.47, "lower_mark_eV": -5.4, "upper_mark_eV": -1.3}, "Cu 3d": {"electrons_per_atom": 9.8, "centre_eV": -2.32, "lower_mark_eV": -4.1, "upper_mark_eV": -1.2}}, "states_at_the_fermi_level_per_eV_per_atom": 0.31, "mean_states_per_eV_per_atom_in_ranges_from_the_fermi_level": {"−1.5 to 0 eV": 0.89, "−0.3 to 0 eV": 0.43, "0 to 0.3 eV": 0.44, "0 to 1.5 eV": 0.53}, "shares_at_the_fermi_level_percent": {"Pd 4d": 30, "Ta 5d": 23, "Cu 3d": 12, "the rest": 34}, "states_at_the_fermi_level_per_eV_per_atom_of_its_element": {"Ta 5d": 0.59, "Pd 4d": 0.15, "Cu 3d": 0.15}}, "ground_state": {"method": "r²SCAN", "program": "our DFT code", "energy_above_hull_meV_per_atom": 0, "magnetic_order": "none"}, "notes_on_the_results": {"notes": ["Within 1.5 eV of the Fermi level the density of states, per eV and atom and averaged over about 0.1 eV, is highest (1.76) at −1.25 eV. Within 1.5 eV of the Fermi level it is lowest (0.11) at −0.45 eV."]}, "run_times": {"this_property": ["Our DFT code, r²SCAN single point with density of states (8 atoms, 9×9×9 k-mesh, 17×17×17 k-mesh for the density of states): 22 s on 16 vCPUs (AMD EPYC)."]}}